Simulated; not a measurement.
{"title": "Ordered monolayers of R–SH (R = butyl) on bare Ru(0001)", "method": "Plane-wave PAW DFT in VASP 6.6.1, at 0 K with no vibrations. rev-vdW-DF2 relaxed the structures, and r²SCAN+rVV10, optB88-vdW and BEEF-vdW are single points on those. The three vdW-DFs use VASP's recommended PAW datasets at 500 eV, and r²SCAN+rVV10 harder ones at 600 eV. The single points have real-space projectors, a dipole correction and on a metal a finer mesh of k-points than the relaxations. Smearing is Gaussian, of 0.15 eV on a metal and otherwise 0.03, and energies are extrapolated to none. At each density, rigid molecules with extended chains were packed from random starts, the learned potential PET-MAD-S with D3 relaxed and varied the best of those, and DFT relaxed the lowest few. The free molecule is the lowest of up to four conformers, with its chain extended. Where a layer seemed to lie too high it had a further start, which was built from a like layer with another tail or on a like face, or came from a longer search on the potential.", "known_errors": "This kind of calculation missed our marks against measured monolayers, each of which was compared at its measured density, or else at the one with the lowest energy per molecule. For 33 layers the change of work function was off by 0.5 to 0.6 eV (69 to 87%, by the functional), mostly too negative, which is about as poor as guessing one value. Only 8 of those were measured from a clean face, and there rev-vdW-DF2 was off by 0.4 eV (56%). The tilts of 22 were off by 23° (109%), mostly too large. The thicknesses of 13 were off by 18%, and the densities of 18 by 19%, both mostly too small. The energies are unchecked. A second, harder search of 55 random layers found a packing over 0.1 eV lower for 3 of them, by up to 0.3 eV (16%). It moved their changes of work function, which depend strongly on the packing, by about 0.14 eV (12%) on average, and by up to 1.6 eV. Finer k-points moved 16 layers' energies by at most 0.02 eV (0.3% on average). The layer is a perfect crystal with at most three molecules in its cell, on a flat face. So small a cell can space the heads unevenly, which overstates a layer's crowding. A real layer has disordered chains, domains and pinholes, and may rebuild the face, as thiolates do on Cu, Ag and Au by binding adatoms. The search started from the stated form of the head, with acidic protons free to move, so another form may be lower. No barrier to forming the layer, or to its falling apart, was calculated. The energies leave out the entropy that a gas loses on binding, and any solvent, so they don't by themselves say which density forms. ", "face": {"name": "bare Ru(0001)", "made": "The slab was cut from the bulk crystal, with 4 atomic layers. The lowest 2 are held at the bulk's places. It keeps the lattice constants of r²SCAN+rVV10, and was relaxed again in each layer's own cell."}, "molecule": {"formula": "C₄H₁₀S", "smiles": "SCCCC", "R": "butyl"}, "equation": "R–SH → RS* + ½ H₂", "notation": "* marks what is on the face, and a negative energy is downhill from the clean face and the gas. A tilt is from the face's normal, and the thickness runs from the clean face's highest atom to each molecule's highest, both other than H, and is averaged over the cell's molecules. The change of work function is that of the vacuum level over the face, against that under the slab.", "layers": [{"molecules_per_nm²": 5.29, "area_per_molecule_Å²": 18.9, "molecules_in_the_cell": 1, "k_points": "10×10", "energy_of_the_equation_per_molecule_eV": {"rev-vdW-DF2": -2.41, "r²SCAN+rVV10": -2.57, "optB88-vdW": -2.41, "BEEF-vdW": -1.98}, "energy_per_area_in_rev-vdW-DF2_eV_per_nm²": -12.7, "change_of_work_function_eV": {"rev-vdW-DF2": -2.47, "r²SCAN+rVV10": -2.47, "optB88-vdW": -2.41, "BEEF-vdW": -2.26}, "work_function_of_the_clean_slab_eV": {"rev-vdW-DF2": 5.33, "r²SCAN+rVV10": 5.16, "optB88-vdW": 5.32, "BEEF-vdW": 5.23}, "tilt_of_each_tail_degrees": [12], "thickness_Å": 7.1, "gauche_bonds_within_the_cell's_tails": 0, "each_molecule's_bonds_to_the_face_Å": ["S–Ru 2.32, S–Ru 2.35, S–Ru 2.35"], "packings_relaxed_with_the_potential": 50, "DFT's_other_packings_above_it_eV_per_molecule": [0.05, 0.06]}, {"molecules_per_nm²": 4.54, "area_per_molecule_Å²": 22.0, "molecules_in_the_cell": 2, "k_points": "5×9", "energy_of_the_equation_per_molecule_eV": {"rev-vdW-DF2": -2.42, "r²SCAN+rVV10": -2.61, "optB88-vdW": -2.44, "BEEF-vdW": -1.89}, "energy_per_area_in_rev-vdW-DF2_eV_per_nm²": -11.0, "change_of_work_function_eV": {"rev-vdW-DF2": -2.01, "r²SCAN+rVV10": -1.99, "optB88-vdW": -1.96, "BEEF-vdW": -1.81}, "work_function_of_the_clean_slab_eV": {"rev-vdW-DF2": 5.33, "r²SCAN+rVV10": 5.16, "optB88-vdW": 5.32, "BEEF-vdW": 5.23}, "tilt_of_each_tail_degrees": [37, 53], "thickness_Å": 5.8, "gauche_bonds_within_the_cell's_tails": 0, "each_molecule's_bonds_to_the_face_Å": ["S–Ru 2.36, S–Ru 2.37, S–Ru 3.06", "S–Ru 2.30, S–Ru 2.31, S–Ru 2.33"], "packings_relaxed_with_the_potential": 75, "DFT's_other_packings_above_it_eV_per_molecule": [0.02, 0.11, 0.11]}, {"molecules_per_nm²": 3.97, "area_per_molecule_Å²": 25.2, "molecules_in_the_cell": 1, "k_points": "8×9", "energy_of_the_equation_per_molecule_eV": {"rev-vdW-DF2": -2.42, "r²SCAN+rVV10": -2.57, "optB88-vdW": -2.46, "BEEF-vdW": -1.92}, "energy_per_area_in_rev-vdW-DF2_eV_per_nm²": -9.6, "change_of_work_function_eV": {"rev-vdW-DF2": -1.54, "r²SCAN+rVV10": -1.52, "optB88-vdW": -1.49, "BEEF-vdW": -1.35}, "work_function_of_the_clean_slab_eV": {"rev-vdW-DF2": 5.36, "r²SCAN+rVV10": 5.17, "optB88-vdW": 5.32, "BEEF-vdW": 5.23}, "tilt_of_each_tail_degrees": [47], "thickness_Å": 5.5, "gauche_bonds_within_the_cell's_tails": 0, "each_molecule's_bonds_to_the_face_Å": ["S–Ru 2.35, S–Ru 2.36"], "packings_relaxed_with_the_potential": 57, "DFT's_other_packings_above_it_eV_per_molecule": [0.0, 0.13]}], "between_the_densities": {"molecules_per_nm²_with_the_lowest_energy_per_molecule": {"rev-vdW-DF2": 3.97, "r²SCAN+rVV10": 4.54, "optB88-vdW": 3.97, "BEEF-vdW": 5.29}, "one_density_is_within_0.05_eV_of_the_lowest_in_every_method": false, "energy_of_each_added_molecule_eV": {"from 3.97 to 4.54 per nm²": {"rev-vdW-DF2": -2.4, "r²SCAN+rVV10": -2.8, "optB88-vdW": -2.3, "BEEF-vdW": -1.7}, "from 4.54 to 5.29 per nm²": {"rev-vdW-DF2": -2.3, "r²SCAN+rVV10": -2.3, "optB88-vdW": -2.2, "BEEF-vdW": -2.5}}, "note": "An added molecule's energy is a small difference between two layers, which magnifies their errors several times."}, "structure_of_one_layer": {"molecules_per_nm²": 4.54, "cell_Å": [[-9.44, 2.336, 0.0], [0.0, -4.671, 0.0], [0.0, 0.0, 30.0]], "atoms_Å": ["Ru -6.74 -0.78 1.00 held", "Ru -5.39 -1.56 3.13 held", "Ru -6.75 -0.77 5.26", "Ru -5.43 -1.58 7.35", "Ru -8.09 1.56 1.00 held", "Ru -6.74 0.78 3.13 held", "Ru -8.10 1.56 5.27", "Ru -6.76 0.78 7.33", "Ru -4.05 -0.78 1.00 held", "Ru -2.70 -1.56 3.13 held", "Ru -4.04 -0.78 5.24", "Ru -2.68 -1.58 7.37", "Ru -5.39 -3.11 1.00 held", "Ru -4.05 0.78 3.13 held", "Ru -5.41 -3.11 5.27", "Ru -4.06 0.78 7.34", "Ru -1.35 -0.78 1.00 held", "Ru 0.00 -1.56 3.13 held", "Ru -1.35 -0.79 5.28", "Ru -0.00 -1.54 7.39", "Ru -2.70 -3.11 1.00 held", "Ru -1.35 -3.89 3.13 held", "Ru -2.69 -3.11 5.28", "Ru -1.34 -3.86 7.31", "Ru 0.00 -3.11 1.00 held", "Ru -8.09 -1.56 3.13 held", "Ru 0.01 -3.12 5.26", "Ru -8.10 -1.56 7.37", "S -8.74 -2.71 9.33", "C -10.20 -1.99 10.23", "C -9.78 -1.07 11.37", "C -11.00 -0.61 12.19", "C -10.64 0.31 13.36", "H -10.77 -2.86 10.59", "H -10.87 -1.42 9.54", "H -9.25 -0.19 10.95", "H -9.06 -1.59 12.03", "H -11.71 -0.10 11.51", "H -11.52 -1.50 12.58", "H -9.95 -0.20 14.06", "H -10.14 1.23 13.01", "H -11.54 0.60 13.93", "S -4.10 -0.78 9.04", "C -4.39 -0.59 10.86", "C -5.62 0.26 11.14", "C -5.69 0.64 12.62", "C -6.91 1.50 12.94", "H -3.48 -0.13 11.26", "H -4.49 -1.62 11.26", "H -6.53 -0.28 10.83", "H -5.58 1.17 10.52", "H -5.70 -0.27 13.24", "H -4.77 1.19 12.90", "H -6.91 2.42 12.33", "H -7.84 0.95 12.70", "H -6.95 1.79 14.00"]}, "run_times": ["rev-vdW-DF2 relaxation of a molecule in VASP, with the learned potential PET-MAD-S choosing the steps, 2 runs (15 atoms): 190 to 277 s each on 32 vCPUs (AMD EPYC).", "single points of a molecule in VASP, in rev-vdW-DF2, optB88-vdW, BEEF-vdW (15 atoms): 207 s on 32 vCPUs (Intel Xeon).", "single points of a molecule in VASP, in r²SCAN+rVV10 (15 atoms): 176 s on 32 vCPUs (Intel Xeon).", "rev-vdW-DF2 relaxation of a molecule in VASP, with the learned potential PET-MAD-S choosing the steps (2 atoms): 160 s on 8 vCPUs (AMD EPYC).", "single points of a molecule in VASP, in rev-vdW-DF2, optB88-vdW, BEEF-vdW (2 atoms): 206 s on 8 vCPUs (AMD EPYC).", "single points of a molecule in VASP, in r²SCAN+rVV10 (2 atoms): 183 s on 8 vCPUs (AMD EPYC).", "search over packings with the learned potential PET-MAD-S and D3, 2 runs (26 to 30 atoms): 85 to 140 s each on 16 vCPUs (AMD EPYC).", "rev-vdW-DF2 relaxation in VASP, with the learned potential PET-MAD-S choosing the steps, 16 runs (12 to 30 atoms): 481 to 4,476 s each on 16 vCPUs (AMD EPYC, Intel Xeon).", "single points in VASP, in rev-vdW-DF2, optB88-vdW, BEEF-vdW, 8 runs (12 to 30 atoms): 2,115 to 5,524 s each on 16 vCPUs (AMD EPYC, Intel Xeon).", "single points in VASP, in r²SCAN+rVV10, 6 runs (12 to 56 atoms): 1,174 to 4,306 s each on 32 vCPUs (AMD EPYC, Intel Xeon).", "single points in VASP, in rev-vdW-DF2, with spin, 2 runs (26 to 30 atoms): 743 to 1,250 s each on 16 vCPUs (AMD EPYC).", "search over packings with the learned potential PET-MAD-S and D3 (56 atoms): 292 s on 32 vCPUs (AMD EPYC).", "rev-vdW-DF2 relaxation in VASP, with the learned potential PET-MAD-S choosing the steps, 4 runs (56 atoms): 1,972 to 7,397 s each on 32 vCPUs (AMD EPYC).", "single points in VASP, in rev-vdW-DF2, optB88-vdW, BEEF-vdW, 2 runs (56 atoms): 1,889 to 3,099 s each on 32 vCPUs (Intel Xeon).", "single points in VASP, in rev-vdW-DF2, with spin (56 atoms): 897 s on 32 vCPUs (Intel Xeon)."]}